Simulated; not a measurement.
{"formula": "Cu11Al9", "space_group": "P2/m", "property": "plasma frequency and Fermi velocity", "method": {"name": "r²SCAN", "program": "The DFT code and BoltzTraP2 26.3.1", "known_error": "In our tests on 28 metals, its plasma frequencies missed the measured ones by 13% in the median and were mostly too high, most of all in the magnets Fe and FeSn, at 1.7 and 2.6 times the measured."}, "notes": ["BoltzTraP2 interpolated the bands from 4344 irreducible k-points. The sums over the Fermi surface are at 300 K, without spin–orbit coupling. The plasma frequency is Drude's, unscreened. All electrons are taken to have one mean free path λ, which isn't calculated. Correlations that make electrons heavier are left out."], "structure": {"cell": {"a": 6.803, "b": 4.05, "c": 9.817, "beta": 89.89}, "sites": [["Cu", "1a", 0, 0, 0], ["Cu", "1c", 0, 0, 0.5], ["Cu", "1e", 0.5, 0.5, 0], ["Cu", "2m", 0.021, 0, 0.7575], ["Cu", "2m", 0.3382, 0, 0.609], ["Cu", "2n", 0.1623, 0.5, 0.8893], ["Cu", "2n", 0.4825, 0.5, 0.7438], ["Al", "1h", 0.5, 0.5, 0.5], ["Al", "2m", 0.3046, 0, 0.3407], ["Al", "2m", 0.3684, 0, 0.8832], ["Al", "2n", 0.1167, 0.5, 0.6235], ["Al", "2n", 0.1902, 0.5, 0.1478]], "relaxed_in": "r²SCAN", "starting_structure": "a guess, made by putting other elements into another crystal's structure, and relaxing or resizing it with learned potentials"}, "values": {"plasma_frequency_eV": 6.36, "rms_fermi_velocity_1e5_m_per_s": 9.9, "resistivity_times_mean_free_path_1e-16_ohm_m2": 12.6, "lowest_plasma_frequency_eV": 5.14, "highest_plasma_frequency_eV": 7.48, "resistivity_times_mean_free_path_along_best_axis_1e-16_ohm_m2": 9.43, "resistivity_times_mean_free_path_along_worst_axis_1e-16_ohm_m2": 18.4}, "ground_state": {"method": "r²SCAN", "program": "dft", "energy_above_hull_meV_per_atom": 5, "magnetic_order": "none"}, "notes_on_the_results": {"notes": ["The plasma frequency is 7.48 eV along b, 6.26 at 4° from the normal to the bc plane and 5.14 at 4° from c, with a root mean square of 6.36. On their own k-mesh, these sums have 0.21 states per eV and atom at the Fermi level.", "The resistivity times λ is 9.43 × 10⁻¹⁶ Ω m² along b, 12.8 at 2° from the normal to the bc plane and 18.4 at 2° from c, with a harmonic mean of 12.6."]}, "run_times": {"this_property": ["r²SCAN single point with band energies, 18 runs (20 atoms, 168 k-points): from 16 s (bands at 84 k-points) to 46 s (bands at 568 k-points) on 16 vCPUs (AMD EPYC), summing to 11 min.", "BoltzTraP2, band interpolation and Boltzmann transport, 4 runs (20 atoms): from 8 s (8 bands, 84 irreducible k-points) to 20 s (9 bands, 1,524 irreducible k-points) on 4 vCPUs (AMD EPYC), summing to 53 s.", "BoltzTraP2, band interpolation and Boltzmann transport (20 atoms, 9 bands, 4,344 irreducible k-points): 52 s on 32 vCPUs (AMD EPYC).", "Together these used 3.4 vCPU-hours."]}}